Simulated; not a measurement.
{"formula": "Fr2KGdI6", "space_group": "Fm-3m", "property": "orbital make-up of the electronic states", "method": {"name": "r²SCAN+rVV10, with Löwdin's projections of the states", "program": "our DFT code", "known_error": "In our tests on 61 crystals, our DFT code and VASP agreed within 0.05 eV on a centre and 1 point on a share nine times in ten, but another choice of orbitals often changes a share by 10 to 60% of itself, and typically moves a centre by 0.1 eV, or by 0.3 for an early metal's d and 0.7 for a metal's p."}, "notes": ["Our DFT code projects the states on free atoms' orbitals, made orthogonal by Löwdin's method, and our own script averages over energy, so counts and shares are approximate.", "A shell's centre is the mean energy of the middle 80% of its filled states, over all its element's atoms, and its marks are the means around their 10% and 90% points. Its count includes its share of the bonds, so a formally empty shell has one too.", "r²SCAN puts Gd's filled 4f states about 3 eV too high, and its empty ones too low.", "Energies are from the valence-band top, and states are counted down to −12 eV, or −17 for K 3p, Gd 5d and I 5p. A shell may have gaps between its marks, so its centre is a mean and needn't be a level. Weight in a distant band can pull a mark far out, and the centre too.", "The shares of the highest filled and the lowest empty state are means over any states that are degenerate with them. Those within 0.3 eV can differ, since a flatter band nearby can outweigh that state.", "The rest of the states lies in shells that aren't named, such as most elements' outer s, or in no orbital, as between the atoms. Most metals' empty p shells aren't projected on, so their neighbours' counts and shares take in part of that weight.", "The d shell of Gd is wide enough to take in part of the neighbours' states, so its weight in the filled states can be too high.", "These states are calculated without spin–orbit coupling, which would split Gd 4f and I 5p.", "The remaining notes are on the crystal's structure and ground state.", "Nearly all the compounds of Fr from which the hull is built are copies of like elements' compounds, so a missing competing phase is likelier than usual.", "The gap of a halide in r²SCAN+rVV10 is typically 25 to 35% too narrow, by our tests.", "With spin–orbit coupling a gap in r²SCAN+rVV10 is usually too narrow, so it needn't be nearer the real one than the gap without.", "r²SCAN+rVV10 can choose the wrong magnetic order, or give one to a crystal that really has none."], "caution": "The crystal's structure or ground state is in some doubt; see the notes after the results.", "values": {"filled_shells": {"K 3p": {"electrons_per_atom": 6.0, "centre_eV": -12.55, "lower_mark_eV": -12.6, "upper_mark_eV": -12.1}, "Gd 5d": {"electrons_per_atom": 1.8, "centre_eV": null, "lower_mark_eV": null, "upper_mark_eV": -1.3}, "Gd 4f": {"electrons_per_atom": 7.1, "centre_eV": -4.27, "lower_mark_eV": -4.3, "upper_mark_eV": -4.2}, "I 5p": {"electrons_per_atom": 5.5, "centre_eV": -1.03, "lower_mark_eV": -1.9, "upper_mark_eV": -0.3}}, "shares_within_0.3_eV_of_the_valence_band_top_percent": {"I 5p": 99, "the rest": 1}, "shares_within_0.3_eV_of_the_conduction_band_bottom_percent": {"Gd 4f": 98, "I 5p": 1, "the rest": 1}, "shares_of_the_highest_filled_state_percent": {"I 5p": 100}, "shares_of_the_lowest_empty_state_percent": {"Gd 4f": 99, "the rest": 1}, "other_spins_edge_below_the_valence_band_top_eV": 0.01, "other_spins_edge_above_the_conduction_band_bottom_eV": 0.71, "top_and_bottom_have_opposite_spins": true}, "structure": {"cell": {"a": 12.576}, "sites": [["Fr", "8c", 0.25, 0.25, 0.25], ["K", "4a", 0, 0, 0], ["Gd", "4b", 0.5, 0.5, 0.5], ["I", "24e", 0.26, 0, 0]], "relaxed_in": "r²SCAN+rVV10", "starting_structure": "a guess, made by putting other elements into another crystal's structure, with its cell estimated from like compounds, by learned potentials and a fit to DFT's volumes"}, "ground_state": {"method": "r²SCAN+rVV10", "program": "our DFT code", "energy_above_hull_meV_per_atom": 34, "magnetic_order": "ferromagnetic", "kind_of_order_is_decided_in_this_method": false}, "notes_on_the_results": {"notes": ["Part of Gd 5d lies far down, among the s bands, which pull its lower mark down to −10.4 eV, and can pull its centre too, which comes out at −2.38 eV, so neither is given as a value.", "The highest energy at which K 3p holds most of the states is −12.52 eV, and the next band begins 1.00 eV above that.", "The remaining notes are on the crystal's structure and ground state.", "The magnetic order is undecided, since the lowest states are too close to rank with confidence. The spins lie 8.9 Å or more apart and hardly couple, so they would be paramagnetic at all but the lowest temperatures."]}, "run_times": {"this_property": ["Our DFT code, r²SCAN+rVV10 single point with density of states (10 atoms, 4×4×4 k-mesh, 8×8×8 k-mesh for the density of states, spin-polarised): 2.1 min on 16 vCPUs (Intel Xeon)."]}}